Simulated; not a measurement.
{"material": "Pm-3m CoGa(110) on R-3m BaSiF₆(11-20)", "family": "metals on semiconductors and insulators", "design": {"substrate": "BaSiF6", "film": "CoGa", "fit": 1}, "method": "One abrupt interface between two stoichiometric slabs in vacuum, at 0 K, with the film strained to the substrate. Indices are on the axes of each space group's standard setting. Each crystal was relaxed beforehand in r²SCAN+rVV10 in VASP. The learned potential PET-MAD ranked its faces and endings, and with D3 chose the arrangement, and but for magnetic metals and some other magnets set the film's thinning and inner displacements and each slab's far face, which DFT holds as they are. r²SCAN+rVV10 in our DFT code (PAW, 480 eV, dipole correction) relaxed up to 6 Å on each side of the interface, and the same atoms of each slab alone, for up to three pairs of endings. The values are those of the pair with the highest work of separation less the cost of its two cuts, which is the potential's less what the bare slabs gain in DFT. Band edges are those of the unstrained bulk crystals in HSE06, plus any spin–orbit shift from r²SCAN in VASP, lined up by the atoms' potentials in each slab's middle, and followed to the interface along any field there.", "check_against_measurements": {"summary": "The barriers were compared with published measurements on 249 pairs, whatever face was measured and with a pair's two barriers related by its measured gap, and were 0.45 eV off for electrons and 0.53 for holes (root mean square), with the largest misses on wide gaps. Their differences between two substrates under one metal beat predicting none, though for electrons only narrowly without the gaps of over 5 eV, but those between two metals on one substrate didn't: they were 0.44 eV off against 0.38, though 70% of those measured at 0.2 eV or more had the right sign. The works were compared with those of 62 pairs, mostly from liquid drops on ceramics or glass and then raised by 28% (the median by which the solid metals' calculated surface energies exceed their liquids' measured surface tensions), and were 0.76 J/m² too high on average, most of all on nitrides, SiC and diamond, and their differences were worse than predicting none (1.04 against 0.54 J/m²). The dipole is unchecked. Where two metals' barriers were calculated to differ by 0.65 eV or more, the measured difference was typically a third of that, so a ranking of metals is the calculation's, and may not hold in real contacts. The 25 electron barriers that were calculated at 0.6 eV or less, with 1.5 eV or more for holes, were 0.5 eV too low on average. About a fifth of the library was added after this comparison: most of its magnets, ordered alloys and semimetals, every crystal of over 24 atoms, and those with Pr, Nd or a noble gas. Eleven electron barriers with those metals, seven of them Cr's, were then 0.77 eV off, or 0.43 without Cr on BN, which was 2.2 eV too low. Three more were stopped unfinished.", "properties": {"electron barrier": {"bar": "missed, with an error in a change of substrate of 0.63 eV, against a bar of 0.40 and 1.31 for predicting no change", "least_change_taken_as_resolved": "0.65 eV"}, "hole barrier": {"bar": "missed, with an error in a change of substrate of 0.80 eV, against a bar of 0.40 and 1.71 for predicting no change", "least_change_taken_as_resolved": "0.8 eV"}}, "failed": {"a barrier's change between two metals on one substrate": "an error of 0.44 eV, against a bar of 0.40 and 0.38 for predicting no change", "work of separation": "an error in a change of 1.04 J/m², against a bar of 0.45 and 0.54 for predicting no change"}}, "known_limit": "Against measurements of liquid metals on crystals with a gap, this method's works of separation did worse than predicting no change. They are those of ideal, clean faces, and can be many times the measured ones, above all on diamond, SiC and nitrides.", "warnings": ["CoGa is taken to have no magnetic order, and so has no spin here, whether or not r²SCAN would give it a moment.", "Nothing tests how far the two crystals would react in time, or whether this interface could be grown. Other faces, endings or oxygen contents can give very different values."], "substrate": {"formula": "BaSiF6", "space_group": "R-3m", "lattice_lengths_A": [7.131, 7.131, 6.939], "face": "(11-20)", "cells_in_the_ending": 1, "outer_planes_before_relaxing": "F₂, BaSiF₂ at 1.2 Å, F₂ at 2.4 Å", "on_the_relaxed_bare_face": "each element's outermost atom lies at a depth of 0.0 Å for F, 1.1 Å for Si and 1.3 Å for Ba", "hse06_gap_eV": 10.32, "r2scan_rvv10_gap_without_spin_orbit_coupling_eV": 8.84, "spin_orbit_coupling_included": true, "bare_ionisation_energy_eV": 10.5, "bare_electron_affinity_eV": 0.18}, "film": {"formula": "CoGa", "space_group": "Pm-3m", "lattice_lengths_A": [2.836, 2.836, 2.836], "face": "(110)", "cells_in_the_ending": 1, "outer_planes_before_relaxing": "CoGa, CoGa at 2.0 Å", "on_the_relaxed_bare_face": "each element's outermost atom lies at a depth of 0.0 Å for Ga and 0.3 Å for Co", "note": "The lattice lengths are the unstrained crystal's, and the bare levels the strained film's.", "bare_work_function_eV": 4.99}, "fit": "5 cells of CoGa(110) on 2 of BaSiF₆(11-20), with [1-1-2] along [0001], in 57.1 Å² and 156 atoms; the film is strained by +0.6% and −0.1% in the plane and +0.0% along its normal", "values": {"electron_barrier_eV": 4.11, "hole_barrier_eV": 6.2, "work_of_separation_J_per_m2": 0.35, "shortest_distance_across_A": 2.44, "interface_dipole_eV": 0.69}, "standard_errors": {}, "definitions": {"electron_barrier_eV": "The substrate's conduction edge less the Fermi level.", "hole_barrier_eV": "The Fermi level less the substrate's valence edge.", "work_of_separation_J_per_m2": "The energy to part the interface into two relaxed slabs, with the film still strained.", "shortest_distance_across_A": "The shortest distance between an atom of the substrate and one of the film.", "interface_dipole_eV": "How far joining raises the film's levels against the substrate's, from where a common vacuum level puts them."}, "search": ["the learned potential PET-MAD, with D3's dispersion, relaxed 32 placings, and has a work of separation of 0.51 J/m² for this one", "BaSiF₆ ends, before relaxing and in one cell of its face, in F₂, BaSiF₂ at 1.2 Å, F₂ at 2.4 Å", "CoGa ends, before relaxing and in one cell of its face, in CoGa, CoGa at 2.0 Å"], "other_endings": [], "bonding": "shortest distance across 2.44 Å (Co–F, the film's atom first); contacts within 1.17 times their covalent radii and 0.7 Å of both atoms' shortest: Ga–Ba 1.8 per nm² at 3.66 Å, Co–Ba 1.8 per nm² at 3.77 Å", "structure": {"cell_A": [[3.398, 6.049, 0.0], [-6.046, 6.049, 0.0], [0.0, 0.0, 46.08]], "symbols": "F F Ba Si F F F F F F Ba Si F F F F F F Ba Si F F F F F F Ba Si F F F F F F Ba Si F F F F F F Ba Si F F F F F F Ba Si F F F F F F Ba Si F F F F F F Ba Si F F F F F F Ba Si F F F F F F Ba Si F F F F F F Ba Si F F F F Co Ga Co Ga Co Ga Co Ga Co Ga Co Ga Co Ga Co Ga Co Ga Co Ga Co Ga Co Ga Co Ga Co Ga Co Ga Co Ga Co Ga Co Ga Co Ga Co Ga Co Ga Co Ga Co Ga Co Ga Co Ga Co Ga Co Ga Co Ga Co Ga Co Ga", "substrate_atoms": 96, "positions_from_the_learned_potential_A": [[-2.64, 6.67, 6.61], [-0.02, 5.42, 6.61], [-1.98, 9.07, 7.89], [1.04, 6.05, 7.74], [1.83, 4.52, 7.77], [-4.47, 7.57, 7.77], [-0.01, 5.48, 8.98], [-2.63, 6.62, 8.98], [-3.26, 9.61, 10.24], [0.62, 2.49, 10.24], [-6.05, 6.05, 11.38], [-4.35, 9.07, 11.43], [-3.64, 7.54, 11.42], [1.0, 4.56, 11.42], [0.61, 2.49, 12.61], [-3.26, 9.61, 12.61], [-2.6, 6.58, 13.8], [-0.05, 5.51, 13.8], [-1.99, 9.07, 14.99], [1.04, 6.05, 14.99], [1.74, 4.51, 14.99], [-4.39, 7.59, 14.99], [-0.05, 5.51, 16.18], [-2.6, 6.58, 16.18], [-3.26, 9.61, 17.37], [0.61, 2.49, 17.37], [-2.65, 12.1, 18.56], [-4.35, 9.07, 18.56], [-3.64, 7.53, 18.56], [0.99, 4.57, 18.56], [0.61, 2.49, 19.74], [-3.26, 9.61, 19.74], [-2.6, 6.58, 20.93], [-0.05, 5.51, 20.93], [-1.98, 9.08, 22.05], [1.03, 6.05, 22.11], [1.74, 4.52, 22.13], [-4.39, 7.59, 22.12], [-0.06, 5.5, 23.3], [-2.59, 6.61, 23.31], [-3.27, 9.61, 24.44], [0.62, 2.49, 24.43], [3.39, 6.06, 25.66], [1.69, 3.02, 25.61], [-3.63, 7.53, 25.67], [0.98, 4.58, 25.65], [0.59, 2.49, 26.76], [-3.27, 9.63, 26.77], [2.08, 6.67, 6.61], [-4.74, 5.42, 6.61], [-0.66, 3.02, 7.89], [-3.68, 6.05, 7.74], [-2.9, 4.52, 7.77], [0.25, 7.57, 7.77], [-4.73, 5.48, 8.98], [2.09, 6.62, 8.98], [-1.94, 3.56, 10.24], [-0.71, 8.54, 10.24], [-1.32, 6.05, 11.38], [-3.02, 3.02, 11.43], [1.08, 7.54, 11.42], [-3.72, 4.56, 11.42], [-0.71, 8.54, 12.61], [-1.94, 3.56, 12.61], [2.12, 6.58, 13.8], [-4.77, 5.51, 13.8], [-0.66, 3.02, 14.99], [-3.69, 6.05, 14.99], [-2.98, 4.51, 14.99], [0.33, 7.59, 14.99], [-4.77, 5.51, 16.18], [2.12, 6.58, 16.18], [-1.94, 3.56, 17.37], [-0.71, 8.54, 17.37], [-1.32, 6.05, 18.56], [0.38, 9.07, 18.56], [1.08, 7.53, 18.56], [-3.73, 4.57, 18.56], [-0.71, 8.54, 19.74], [-1.94, 3.56, 19.74], [2.12, 6.58, 20.93], [-4.77, 5.51, 20.93], [-0.66, 3.02, 22.05], [-3.68, 6.06, 22.11], [-2.97, 4.52, 22.16], [0.32, 7.59, 22.15], [-4.75, 5.52, 23.33], [2.1, 6.59, 23.33], [-1.95, 3.55, 24.75], [-0.7, 8.55, 24.72], [-1.31, 6.05, 25.6], [0.36, 9.08, 25.93], [1.08, 7.53, 25.97], [-3.76, 4.58, 25.96], [-0.75, 8.51, 27.09], [-1.97, 3.59, 27.12], [-0.13, 6.68, 39.19], [-0.55, 4.26, 39.47], [0.74, 4.86, 37.27], [-1.42, 6.07, 37.3], [-0.13, 6.68, 35.29], [-0.55, 4.26, 35.31], [0.73, 4.86, 33.32], [-1.42, 6.07, 33.31], [-0.14, 6.69, 31.35], [-0.56, 4.25, 31.3], [0.73, 4.86, 29.43], [-1.42, 6.07, 29.26], [-1.87, 10.3, 39.19], [-2.29, 7.89, 39.47], [-1.0, 8.49, 37.27], [-3.16, 9.7, 37.3], [-1.87, 10.31, 35.29], [-2.29, 7.89, 35.31], [-1.0, 8.49, 33.32], [-3.15, 9.7, 33.31], [-1.86, 10.29, 31.35], [-2.27, 7.89, 31.3], [-0.98, 8.51, 29.32], [-3.17, 9.71, 29.18], [-0.96, 1.84, 39.19], [2.02, 5.47, 39.47], [3.31, 6.07, 37.27], [1.15, 7.28, 37.3], [-0.96, 1.84, 35.29], [2.02, 5.47, 35.31], [3.3, 6.07, 33.32], [1.15, 7.29, 33.31], [-0.97, 1.85, 31.35], [2.02, 5.46, 31.33], [3.31, 6.07, 29.44], [1.19, 7.22, 29.21], [-2.7, 5.47, 39.19], [0.28, 9.1, 39.47], [-1.83, 3.65, 37.27], [-3.99, 4.86, 37.3], [-2.7, 5.47, 35.29], [0.28, 9.1, 35.31], [-1.83, 3.65, 33.32], [-3.98, 4.86, 33.31], [-2.7, 5.45, 31.35], [0.28, 9.1, 31.28], [-1.84, 3.62, 29.32], [-4.02, 4.91, 29.22], [1.61, 3.05, 39.19], [-4.85, 6.68, 39.47], [-3.57, 7.28, 37.27], [0.32, 2.44, 37.3], [1.61, 3.05, 35.29], [-4.85, 6.68, 35.31], [-3.57, 7.28, 33.32], [0.32, 2.45, 33.31], [1.61, 3.05, 31.35], [-4.85, 6.68, 31.33], [-3.56, 7.28, 29.45], [0.34, 2.43, 29.18]], "relaxed_positions_A": [[-2.64, 6.67, 6.61], [-0.02, 5.42, 6.61], [-1.98, 9.07, 7.89], [1.04, 6.05, 7.74], [1.83, 4.52, 7.77], [-4.47, 7.57, 7.77], [-0.01, 5.48, 8.98], [-2.63, 6.62, 8.98], [-3.26, 9.61, 10.24], [0.62, 2.49, 10.24], [-6.05, 6.05, 11.38], [-4.35, 9.07, 11.43], [-3.64, 7.54, 11.42], [1.0, 4.56, 11.42], [0.61, 2.49, 12.61], [-3.26, 9.61, 12.61], [-2.6, 6.58, 13.8], [-0.05, 5.51, 13.8], [-1.99, 9.07, 14.99], [1.04, 6.05, 14.99], [1.74, 4.51, 14.99], [-4.39, 7.59, 14.99], [-0.05, 5.51, 16.18], [-2.6, 6.58, 16.18], [-3.26, 9.61, 17.37], [0.61, 2.49, 17.37], [-2.65, 12.1, 18.56], [-4.35, 9.07, 18.56], [-3.64, 7.53, 18.56], [0.99, 4.57, 18.56], [0.61, 2.49, 19.74], [-3.26, 9.61, 19.74], [-2.6, 6.58, 20.93], [-0.05, 5.51, 20.93], [-1.98, 9.08, 22.12], [1.03, 6.05, 22.12], [1.74, 4.52, 22.11], [-4.39, 7.59, 22.11], [-0.07, 5.52, 23.3], [-2.6, 6.6, 23.3], [-3.26, 9.6, 24.42], [0.62, 2.49, 24.4], [3.39, 6.06, 25.74], [1.69, 3.03, 25.6], [-3.64, 7.53, 25.63], [0.97, 4.58, 25.61], [0.57, 2.49, 26.72], [-3.25, 9.62, 26.73], [2.08, 6.67, 6.61], [-4.74, 5.42, 6.61], [-0.66, 3.02, 7.89], [-3.68, 6.05, 7.74], [-2.9, 4.52, 7.77], [0.25, 7.57, 7.77], [-4.73, 5.48, 8.98], [2.09, 6.62, 8.98], [-1.94, 3.56, 10.24], [-0.71, 8.54, 10.24], [-1.32, 6.05, 11.38], [-3.02, 3.02, 11.43], [1.08, 7.54, 11.42], [-3.72, 4.56, 11.42], [-0.71, 8.54, 12.61], [-1.94, 3.56, 12.61], [2.12, 6.58, 13.8], [-4.77, 5.51, 13.8], [-0.66, 3.02, 14.99], [-3.69, 6.05, 14.99], [-2.98, 4.51, 14.99], [0.33, 7.59, 14.99], [-4.77, 5.51, 16.18], [2.12, 6.58, 16.18], [-1.94, 3.56, 17.37], [-0.71, 8.54, 17.37], [-1.32, 6.05, 18.56], [0.38, 9.07, 18.56], [1.08, 7.53, 18.56], [-3.73, 4.57, 18.56], [-0.71, 8.54, 19.74], [-1.94, 3.56, 19.74], [2.12, 6.58, 20.93], [-4.77, 5.51, 20.93], [-0.67, 3.03, 22.12], [-3.69, 6.06, 22.12], [-2.98, 4.52, 22.14], [0.33, 7.59, 22.12], [-4.76, 5.53, 23.32], [2.11, 6.58, 23.32], [-1.95, 3.57, 24.63], [-0.7, 8.54, 24.61], [-1.33, 6.05, 25.67], [0.36, 9.08, 25.82], [1.11, 7.54, 25.83], [-3.78, 4.56, 25.8], [-0.75, 8.51, 26.95], [-1.97, 3.61, 26.99], [-0.1, 6.66, 39.29], [-0.52, 4.25, 39.58], [0.77, 4.85, 37.37], [-1.39, 6.06, 37.41], [-0.1, 6.67, 35.39], [-0.52, 4.25, 35.42], [0.76, 4.85, 33.41], [-1.39, 6.06, 33.4], [-0.1, 6.68, 31.44], [-0.53, 4.24, 31.38], [0.78, 4.85, 29.51], [-1.39, 6.06, 29.33], [-1.84, 10.29, 39.29], [-2.26, 7.88, 39.58], [-0.97, 8.48, 37.37], [-3.13, 9.69, 37.41], [-1.84, 10.3, 35.39], [-2.26, 7.88, 35.42], [-0.97, 8.48, 33.41], [-3.13, 9.69, 33.4], [-1.83, 10.28, 31.43], [-2.25, 7.88, 31.38], [-0.96, 8.5, 29.43], [-3.14, 9.7, 29.24], [-0.93, 1.83, 39.29], [2.05, 5.46, 39.58], [3.33, 6.06, 37.37], [1.18, 7.27, 37.41], [-0.93, 1.83, 35.39], [2.05, 5.46, 35.42], [3.34, 6.06, 33.42], [1.18, 7.28, 33.4], [-0.94, 1.84, 31.43], [2.05, 5.45, 31.41], [3.34, 6.06, 29.51], [1.22, 7.22, 29.28], [-2.67, 5.45, 39.29], [0.31, 9.09, 39.58], [-1.8, 3.64, 37.37], [-3.96, 4.85, 37.41], [-2.67, 5.46, 35.39], [0.31, 9.09, 35.42], [-1.8, 3.64, 33.41], [-3.96, 4.85, 33.4], [-2.67, 5.44, 31.44], [0.31, 9.09, 31.37], [-1.81, 3.62, 29.42], [-3.99, 4.9, 29.28], [1.64, 3.04, 39.29], [-4.83, 6.67, 39.58], [-3.54, 7.27, 37.37], [0.35, 2.43, 37.41], [1.64, 3.04, 35.39], [-4.83, 6.67, 35.42], [-3.54, 7.27, 33.41], [0.35, 2.43, 33.4], [1.64, 3.04, 31.44], [-4.83, 6.67, 31.41], [-3.55, 7.27, 29.52], [0.37, 2.42, 29.24]], "largest_force_eV_per_A": 0.239}, "run_times": ["structure search with the learned potential PET-MAD and D3 (156 atoms): 532 s on 16 vCPUs (AMD EPYC).", "r²SCAN+rVV10 potentials and edges of a bulk crystal in our DFT code (8 atoms): 7 s on 16 vCPUs (Intel Xeon).", "HSE06 band edges of a bulk crystal in our DFT code (8 atoms): 8 s on 16 vCPUs (AMD EPYC).", "r²SCAN+rVV10 relaxation of a slab in our DFT code, 3 runs (60 to 156 atoms): 34 to 1,068 s each on 16 vCPUs (AMD EPYC, Intel Xeon).", "r²SCAN+rVV10 single point of a slab in our DFT code, 3 runs (60 to 156 atoms): 164 to 941 s each on 16 vCPUs (Intel Xeon)."]}